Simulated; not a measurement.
{"formula": "LaNi6Al6", "space_group": "Immm", "property": "Bader charges", "method": {"name": "r²SCAN, with Bader's analysis of the density", "program": "our DFT code", "known_error": "In our tests on over 100 crystals, our DFT code's and VASP's mean charges of an element differed by 0.01 e in the median, and by about 0.3 e at most, in perchlorates, where our DFT code's match a calculation with all the electrons."}, "notes": ["Sites are numbered by element in the order of the structure's list, and are given only where an element's atoms differ by 0.05 e or more.", "A Bader charge is not an oxidation state: in a salt it's usually smaller, and in an alloy it also counts how the atoms share the space.", "Our own script averages the atoms' charges, and gives any maximum of the density on a bond between two like atoms of a non-metal or metalloid to those atoms.", "Electrons between the atoms, as in an electride, count as an atom's unless the density has a maximum there."], "structure": {"cell": {"a": 4.922, "b": 8.41, "c": 8.685}, "sites": [["La", "2a", 0, 0, 0], ["Ni", "4h", 0, 0.2618, 0.5], ["Ni", "8k", 0.25, 0.25, 0.25], ["Al", "4g", 0, 0.3443, 0], ["Al", "4i", 0, 0, 0.3506], ["Al", "4j", 0.5, 0, 0.2051]], "relaxed_in": "r²SCAN", "starting_structure": "a guess, made by putting other elements into a known structure and scaling its cell"}, "values": {"mean_charges_e": {"La": 1.21, "Ni": -1.31, "Al": 1.11}, "charges_of_unlike_sites_e": {"Ni1": -1.11, "Ni2": -1.42, "Al1": 0.92, "Al2": 1.21, "Al3": 1.2}, "mean_basin_volumes_Å3": {"La": 19.5, "Ni": 16.7, "Al": 10.0}}, "ground_state": {"method": "r²SCAN", "program": "our DFT code", "energy_above_hull_meV_per_atom": 121, "magnetic_order": "none"}, "run_times": {"this_property": ["Our DFT code, r²SCAN single point with Bader charges (13 atoms, 500 k-points): 17 s on 16 vCPUs (AMD EPYC)."]}}